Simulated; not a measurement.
{"film": "amorphous In–Ga–Zn oxide (In:Ga:Zn = 2:1:1)", "defect": "an added N₂ molecule", "series": "N₂ molecules in amorphous In–Ga–Zn oxide (In:Ga:Zn = 2:1:1), from site to site", "method": "Plane-wave PAW DFT in our DFT code, at the one k-point (¼, ¼, ¼) and at the film's own fixed lattice. r²SCAN found the structures, with the middle of a smooth cutoff at 330 eV in the searches and then at 540 eV. HSE06, DD-PBE0 and HISS are single points at those structures, at 510 eV. DD-PBE0 has 1/ε∞ = 0.267 of exact exchange, by the film's calculated ε∞, and HISS is a double range-separated hybrid. An even number of electrons was relaxed without spin, and then tested for a lower magnetic state in r²SCAN, but not in the hybrids. \"HSE06, relaxed\" is no single point, but has each structure converged again in HSE06. At each charge DFT relaxed starting structures about the site. Where a first round of those gave a form of the wanted sort, with an even number of electrons, a learned potential proposed more. The lowest form of that sort was taken, which needn't be the lowest in the cell. Where hops were searched, it then settled, step by step, into any lower minimum that it reaches with its charge kept, either over less than 0.2 eV or, if that minimum is no hop away, by a way no higher than its lowest hop. The film wasn't annealed about it. Only whole, neutral N₂ was searched. The first starts lay within about 3.5 Å of the chosen O, and were followed wherever they relaxed to. No dispersion correction was added, which would lower a molecule's energy in the film. Its turning and rattling are treated as harmonic vibrations, which is crude in a wide void. A hop moves the defect by over 1.5 Å, or changes which anions are bonded to each other. It keeps its charge all the way, and in r²SCAN has a barrier back of at least 0.15 eV. Ways on which the charge leaves for a band weren't aimed at, and don't count. A hop may only cross the void that it's in, and leaving that can take several times as much, so the lowest doesn't show how mobile it is. It starts beside its cell's widest void, so the barriers to leaving that are probably higher than those between narrower places. A hop's barrier is r²SCAN's highest saddle over the start, with no zero-point energy or correction for images. Where it has several, those within 0.1 eV of that one were tested too, and some lower ones, as where its prefactor is large. Its rate adds the waiting time over any of them that lengthens the wait by a quarter or more in some method. An untested one may still be the slowest. A rate is along that one way, and counts no time in any minimum but the start. A hop's end may fall further. A single hop may be undone, so these aren't the activation energies of diffusion. Climbing-image nudged elastic bands (NEBs) ran towards the likeliest neighbouring minima. A saddle was sought at each hump, and any that converged was relaxed down both sides, until saddles, or NEBs with no hump, joined the two ends, or a few rounds had run. The lowest hops found are given, with each sort of end in turn. Rates are from harmonic transition-state theory with quantum modes and no thermal expansion, times Skodje and Truhlar's tunnelling factor for a parabolic barrier. A prefactor is one saddle's rate divided by exp(−barrier/kT), so it includes the zero-point energy, which the barrier leaves out. Every method's rate has r²SCAN's prefactor, in which any other mode within 15 cm⁻¹ of zero counts as 15. The modes are the whole cell's, at the lower cutoff. Structures and charges are r²SCAN's. A way that was still unjoined after a few rounds of NEBs was dropped, unless those put it under every joined hop, in which case more were run. In, Ga and Zn count as bonded to O, F or N within 2.65, 2.35 and 2.5 Å, and to Cl within 0.35 more. Two anions are bonded within 2.1 Å, or 2.3 with Cl. A metal's count of O leaves out an added O₂. Its bond to O is broken or made if it passes that length by 0.15 Å on both sides.", "film's_making": "The film is modelled by 8 cubic, periodic and stoichiometric cells of 171 atoms, with no surface and no hydrogen of their own. A learned potential cooled each from a melt, at 10 K/ps from 1,900 to 700 K, at no pressure. r²SCAN relaxed the cells to zero pressure, though a cube keeps a shear stress of about 1 GPa, and aged them: it put a vacancy (neutral, and +2) or a proton at each O, or a hydride beside each metal atom, relaxed, undid that and relaxed again, and kept any form that was over 0.04 eV lower with no O–O or metal–metal bond. A wider search can still find lower ones. A sputtered or ALD film isn't made so, and its structure may differ.", "known_errors": "At 14 sites of seven such defects in two compositions, r²SCAN's search was repeated with about twice the starts and paths. Two, of F and Cl in an O's place, found lower starts and hadn't ended. Of the others' 14 lowest barriers, eight stayed within 0.05 eV, and six fell, by 3 to 23%, so a lower hop is often missed. Converged again in cells four times as large, in r²SCAN at the lower cutoff, 13 barriers moved by 0.06 eV (root mean square; 4% of their mean), and one of them by about 20%. Another, which moves 26 atoms, didn't converge there. At the same structures, 94 r²SCAN barriers, none of them O₂'s, differed in VASP by 0.05 eV (root mean square; 4% of their mean), and the oxide ion's by 9%. Against the RPA at the same structures, 131 barriers of F, Cl, N₂ and the oxide ion differed by 8% in r²SCAN, 4% in HSE06, 5% in DD-PBE0 and 14% in HISS (root mean squares, over their mean of 1.3 eV). These defects' prefactors weren't tested, and nor was the harmonic approximation.", "lab_check": "We know of no measured barrier or rate that is surely this defect's, so these values are unchecked.", "cell": {"atoms": "In36 Ga18 Zn18 O99", "side_Å": 13.01, "film's_density_g/cm³": 6.1}, "site": "cell 2, site 105, an O that was chosen beside its cell's widest void", "charges": [{"charge": "0", "start": {"it_is": "an N₂ molecule", "bonds": ["N–N at 1.095 Å"], "its_anions": [{"atom": "N", "its_metals_(and_how_many_O_each_has)": "none", "Bader_charge_e": -0.04}, {"atom": "N", "its_metals_(and_how_many_O_each_has)": "Zn at 2.42 Å (3 O)", "Bader_charge_e": -0.06}]}, "search": "25 relaxations at neighbouring places, 30 NEBs and 19 saddles, some of which may be the same", "hops": [{"hop": "N₂ moves to another place", "its_move_Å": 3.08, "saddles_on_the_way": 1, "film's_change": {"furthest_move": "N by 3.34 Å", "move_over_0.5_Å": "2 N, 2 O and 1 Zn", "bonds_broken": "1 In–O and 3 Zn–O", "bonds_made": "2 In–O and 1 Zn–O"}, "saddle": {"its_unstable_mode_moves_most": "N", "bonds": ["N–N at 1.096 Å"], "its_anions": [{"atom": "N", "its_metals_(and_how_many_O_each_has)": "none", "Bader_charge_e": -0.05}, {"atom": "N", "its_metals_(and_how_many_O_each_has)": "none", "Bader_charge_e": -0.05}], "atoms_within_3.5_Å_of_the_moving_N_xyz": "N 0.00 0.00 0.00; N 0.83 -0.65 0.30; O 0.19 -0.88 -2.38; O -1.19 -2.41 0.12; O 0.74 2.56 0.38; O 0.51 -0.02 2.71; In -2.47 -1.04 -0.87; Ga 1.73 0.22 -2.24; In -1.14 -1.46 2.25; Zn 0.77 1.84 2.15; O 2.81 0.48 -0.76; O -2.79 1.00 -1.17; O -2.85 -0.38 1.37", "imaginary_wavenumber_cm⁻¹": 49}, "end": {"it_is": "an N₂ molecule", "bonds": ["N–N at 1.095 Å"], "its_anions": [{"atom": "N", "its_metals_(and_how_many_O_each_has)": "none", "Bader_charge_e": -0.04}, {"atom": "N", "its_metals_(and_how_many_O_each_has)": "In at 2.62 Å (6 O)", "Bader_charge_e": -0.08}]}, "end_over_the_start_eV": {"r²SCAN": 0.78, "HSE06": 0.75, "DD-PBE0": 0.74, "HISS": 0.71, "HSE06, relaxed": 0.75}, "barrier_eV": {"r²SCAN": 0.93, "HSE06": 0.89, "DD-PBE0": 0.9, "HISS": 0.93, "HSE06, relaxed": 0.9}, "barrier's_range_across_methods": {"eV": 0.04, "percent_of_their_mean": 5}, "zero-point_change_eV": 0.0, "rates": {"100 °C": {"prefactor_THz": 1.2, "log10_of_the_rate_per_second": {"r²SCAN": -0.5, "HSE06": 0.0, "DD-PBE0": 0.0, "HISS": -0.4, "HSE06, relaxed": 0.0}, "range_in_decades": 0.6}, "250 °C": {"prefactor_THz": 1.2, "log10_of_the_rate_per_second": {"r²SCAN": 3.1, "HSE06": 3.5, "DD-PBE0": 3.4, "HISS": 3.1, "HSE06, relaxed": 3.4}, "range_in_decades": 0.4}, "400 °C": {"prefactor_THz": 1.2, "log10_of_the_rate_per_second": {"r²SCAN": 5.1, "HSE06": 5.4, "DD-PBE0": 5.4, "HISS": 5.1, "HSE06, relaxed": 5.4}, "range_in_decades": 0.3}}}], "barriers_of_the_other_hops_that_were_found,_in_r²SCAN_at_the_lower_cutoff_eV": [1.14, 1.45, 2.64], "notes": ["While its hops were searched, it settled 0.12 eV under the first search's lowest form, in r²SCAN, and they start from there."]}], "note_on_the_runs": "A run of rough relaxations has up to four, with the time of all and the steps of the longest.", "run_times": ["rough r²SCAN relaxations of a search, in our DFT code, 7 runs (173 atoms): 158 to 1,803 s each on 4 vCPUs (AMD EPYC 9755, Intel Xeon).", "rough r²SCAN bands, with their saddles and descents, in our DFT code, 30 runs (173 atoms): 223 to 12,473 s each on 4 vCPUs (AMD EPYC, AMD EPYC 9755, Intel Xeon).", "r²SCAN saddle search and single point, in our DFT code (173 atoms): 470 s on 8 vCPUs (AMD EPYC 9755).", "single points in HSE06, DD-PBE0, HISS, with the search for lower states, in our DFT code, 2 runs (173 atoms): 41 to 54 s each on one H100.", "HSE06 saddle search and single point, in our DFT code (173 atoms): 31 s on one H100.", "r²SCAN relaxation and single point, in our DFT code (173 atoms): 289 s on 8 vCPUs (AMD EPYC).", "HSE06 relaxation and single point, in our DFT code (173 atoms): 32 s on one H100.", "the whole cell's rough r²SCAN force constants, by finite differences, in our DFT code, 2 runs (173 atoms): 202 to 214 s each on one H100."]}